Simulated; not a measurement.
{"formula": "Sr2RhZrO6", "space_group": "P-1", "property": "magnetic ordering temperature, exchange couplings and magnons", "method": {"name": "r²SCAN linear response, with a classical Monte Carlo", "program": "The DFT code and UppASD 6.0.2"}, "notes": ["These values belong to the calculated collinear order, which may well not be the real one, and another order would have others.", "The spins are turned slightly, with all the electrons free to relax, and the energy is mapped on E = −Σ J e·e over pairs of unit vectors, so a positive J favours parallel spins.", "The Curie–Weiss temperature is much rougher than an ordering temperature, and can have the wrong sign where couplings compete.", "A coupling's neighbours are the number of such pairs that an atom of its first site has, on average.", "The remaining notes are on the crystal's structure and ground state.", "The crystal's structure is within 0.1 Å of space group C2/m.", "Without a U, r²SCAN can turn an insulating oxide or halide with moments into a metal.", "r²SCAN can give a metal moments that are too large, or that the real one lacks, and can choose the wrong order."], "caution": "Some of these results are doubtful; see the notes after them.", "structure": {"cell": {"a": 5.666, "b": 5.664, "c": 5.673, "alpha": 60.14, "beta": 60.51, "gamma": 59.95}, "sites": [["Sr", "2i", 0.2526, 0.2508, 0.2449], ["Rh", "1a", 0, 0, 0], ["Zr", "1h", 0.5, 0.5, 0.5], ["O", "2i", 0.1886, 0.7594, 0.3001], ["O", "2i", 0.2754, 0.7236, 0.7868], ["O", "2i", 0.2726, 0.2174, 0.7826]], "relaxed_in": "r²SCAN", "starting_structure": "a guess, made by putting other elements into another crystal's structure, and relaxing or resizing it with learned potentials"}, "values": {"curie_temperature_K": 231, "mean_field_temperature_K": 305, "curie_weiss_temperature_K": 305, "model_keeps_the_order": true, "magnon_bandwidth_meV": 226, "spin_wave_stiffness_meV_Å2": 667, "exchange_stiffness_pJ_per_m": 2.1, "mean_spins_with_what_they_induce_μB": {"Rh": 1.0}, "chief_couplings": [{"pair": "Rh–Rh", "distance_Å": 5.67, "neighbours": 10, "J_meV": 7.38}, {"pair": "Rh–Rh", "distance_Å": 5.71, "neighbours": 2, "J_meV": 5.57}, {"pair": "Rh–Rh", "distance_Å": 7.99, "neighbours": 2, "J_meV": 0.78}, {"pair": "Rh–Rh", "distance_Å": 8.04, "neighbours": 2, "J_meV": 0.98}, {"pair": "Rh–Rh", "distance_Å": 8.05, "neighbours": 2, "J_meV": 1.12}, {"pair": "Rh–Rh", "distance_Å": 9.81, "neighbours": 14, "J_meV": -0.59}, {"pair": "Rh–Rh", "distance_Å": 9.86, "neighbours": 10, "J_meV": -0.48}]}, "ground_state": {"method": "r²SCAN", "program": "dft", "energy_above_hull_meV_per_atom": 0, "magnetic_order": "ferromagnetic"}, "notes_on_the_results": {"notes": ["An oxide or a halide without a gap is often a false metal, whose couplings can be far from the real crystal's.", "In this calculation it is a metal.", "All of one atom's couplings add up to: Rh +78.9 meV. The model fades them out between 12 and 24 Å, and each sum is of the faded ones, though the chief couplings are given whole.", "In the model this order is stable against every small turn, so no spiral, canting or other order lies lower.", "Moments this small change their size as they turn, which the model leaves out, so the temperatures may be wrong by a factor of two or more.", "The magnons are from linear spin-wave theory without anisotropy. The higher magnons would be broadened by the electrons' spin flips. The model holds these small moments at a fixed size, so its magnons may be far off.", "The response is on a k-mesh of 729 points, with a smearing of 0.1 eV.", "A metal's distant couplings converge slowly. In our test on 142 metals of up to 16 atoms, by the force theorem, a k-mesh 1.5 times as fine, with the couplings faded out by 36 Å, changed the mean-field temperature by a median 1%. It changed those stiffnesses and magnon speeds that we would give as values by a median 3%, and one in ten by over 14%, and it reversed the order's stability against small turns in 9 of the metals.", "The remaining notes are on the crystal's structure and ground state.", "The ground state leaves out spin–orbit coupling, which is strong on Rh, and can change or remove the moments, and with them the order and any gap."]}, "run_times": {"this_property": ["r²SCAN single point (10 atoms, 5×5×5 k-mesh, spin-polarised, light settings): 9 s on 16 vCPUs (AMD EPYC).", "r²SCAN single point with exchange couplings (10 atoms, 9×9×9 k-mesh, spin-polarised): 3.4 min on 8 vCPUs (Intel Xeon).", "UppASD, classical Heisenberg Monte Carlo temperature scan with the model's ground state and spin waves (1 spin and 215 couplings per cell, supercells of some thousands of spins): 3.7 min on 2 vCPUs (AMD EPYC).", "Together these used 37 vCPU-minutes."]}}